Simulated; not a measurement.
{"formula": "Nb2TeSe8", "space_group": "I422", "property": "plasma frequency and Fermi velocity", "method": {"name": "r²SCAN+rVV10", "program": "The DFT code and BoltzTraP2 26.3.1", "known_error": "In our tests on 28 metals, its plasma frequencies missed the measured ones by 13% in the median and were mostly too high, most of all in the magnets Fe and FeSn, at 1.7 and 2.6 times the measured."}, "notes": ["BoltzTraP2 interpolated the bands from 5214 irreducible k-points. The sums over the Fermi surface are at 300 K, without spin–orbit coupling. The plasma frequency is Drude's, unscreened. All electrons are taken to have one mean free path λ, which isn't calculated. Correlations that make electrons heavier are left out."], "caution": "Some of these results are doubtful; see the notes after them.", "structure": {"cell": {"a": 9.5, "c": 12.805}, "sites": [["Nb", "4c", 0, 0.5, 0], ["Nb", "4d", 0, 0.5, 0.25], ["Te", "4e", 0, 0, 0.1062], ["Se", "16k", 0.0463, 0.2824, 0.369], ["Se", "16k", 0.1214, 0.3101, 0.8811]], "relaxed_in": "r²SCAN+rVV10", "starting_structure": "a guess, made by putting other elements into another crystal's structure, and relaxing or resizing it with learned potentials"}, "values": {"plasma_frequency_eV": 1.0, "rms_fermi_velocity_1e5_m_per_s": 3.33, "resistivity_times_mean_free_path_1e-16_ohm_m2": 187, "lowest_plasma_frequency_eV": 0.38, "highest_plasma_frequency_eV": 1.64, "resistivity_times_mean_free_path_along_best_axis_1e-16_ohm_m2": 71.6, "resistivity_times_mean_free_path_along_worst_axis_1e-16_ohm_m2": 948}, "ground_state": {"method": "r²SCAN+rVV10", "program": "dft", "energy_above_hull_meV_per_atom": 3, "magnetic_order": "none"}, "notes_on_the_results": {"notes": ["The plasma frequency is 0.38 eV in the ab plane and 1.64 along c, with a root mean square of 1.00. On their own k-mesh, these sums have 0.090 states per eV and atom at the Fermi level.", "The resistivity times λ is 948 × 10⁻¹⁶ Ω m² in the ab plane and 71.6 along c, with a harmonic mean of 187.", "Its free electrons move almost only along one direction. Such a metal often opens a gap by a Peierls distortion, which needs a larger cell or less symmetry than the relaxation allows.", "In this method it has few carriers, whose number rests on a slight overlap of the bands, so these figures are only rough.", "The remaining notes are on the crystal's structure and ground state.", "The ground state's bands, in r²SCAN+rVV10, touch or overlap only slightly, and that functional can close a real gap.", "Spin–orbit coupling takes the ground state's density of states at the Fermi level from 0.11 to 0.14 per eV per atom."]}, "run_times": {"this_property": ["r²SCAN+rVV10 single point with band energies, 18 runs (22 atoms, 75 k-points): from 19 s (bands at 18 k-points) to 7.0 min (bands at 1,043 k-points) on 16 vCPUs (AMD EPYC), summing to 71 min.", "BoltzTraP2, band interpolation and Boltzmann transport, 6 runs (22 atoms, 4 bands): from 2 s (18 irreducible k-points) to 20 s (1,800 irreducible k-points) on 4 vCPUs (AMD EPYC), summing to 34 s.", "BoltzTraP2, band interpolation and Boltzmann transport (22 atoms, 4 bands, 5,214 irreducible k-points): 5.3 min on 32 vCPUs (AMD EPYC).", "Together these used 22 vCPU-hours."]}}